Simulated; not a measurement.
{"material": "R-3m NaRhO₂(0001) on F-43m SiC(111)B", "family": "junctions of semiconductors and insulators", "design": {"substrate": "SiC", "film": "NaRhO2", "fit": 1}, "method": "One abrupt interface between two stoichiometric slabs in vacuum, at 0 K, with the film strained to the substrate. Indices are on the axes of each space group's standard setting. Each crystal was relaxed beforehand in r²SCAN+rVV10 in VASP. The learned potential PET-MAD ranked its faces and endings, and with D3 chose the arrangement, and but for magnetic metals and some other magnets set the film's thinning and inner displacements and each slab's far face, which DFT holds as they are. r²SCAN+rVV10 in our DFT code (PAW, 480 eV, dipole correction) relaxed up to 6 Å on each side of the interface, and the same atoms of each slab alone, for up to three pairs of endings. The values are those of the pair with the highest work of separation less the cost of its two cuts, which is the potential's less what the bare slabs gain in DFT. Band edges are those of the unstrained bulk crystals in HSE06, plus any spin–orbit shift from r²SCAN in VASP, lined up by the atoms' potentials in each slab's middle, and followed to the interface along any field there.", "check_against_measurements": {"summary": "The valence offsets were compared with published measurements on 103 pairs, whatever face was measured, and the conduction offsets on 40, many of them derived from measured gaps. They were 0.91 and 0.93 eV off (root mean square). Half of the valence offsets were within 0.38 eV, but 19 missed by over 1 eV, and the worst by 3.9 eV. Sorted afterwards, those with a face that is said to be made neutral by a partly filled plane, or with a warning of a field, did no better than predicting no change, and those with a gap of over 6 eV were about 1.2 eV off. The work and the dipole are unchecked. About a fifth of the library was added after this comparison: most of its magnets, ordered alloys and semimetals, every crystal of over 24 atoms, and those with Pr, Nd or a noble gas.", "properties": {"valence offset": {"bar": "missed, with a mean error in a change of 0.92 eV, against a bar of 0.35 and 1.76 for predicting no change", "least_change_taken_as_resolved": "0.95 eV"}, "conduction offset": {"bar": "missed, with a mean error in a change of 0.70 eV, against a bar of 0.35 and 1.42 for predicting no change", "least_change_taken_as_resolved": "0.95 eV"}}}, "known_limit": "Our DFT code often warns that a k-mesh, which is shifted off Γ, lacks the crystal's symmetry. For 107 bulk crystals with that warning, the HSE06 gaps were within 0.1 eV of VASP's. Its effect on the slabs is untested.", "warnings": ["Nothing tests how far the two crystals would react in time, or whether this interface could be grown. Other faces, endings or oxygen contents can give very different values."], "caution": "Some of these results are doubtful; see the notes after them.", "substrate": {"formula": "SiC", "space_group": "F-43m", "lattice_lengths_A": [4.35, 4.35, 4.35], "face": "(111)B", "cells_in_the_ending": 4, "outer_planes_before_relaxing": "Si, C₄ at 1.9 Å, Si₄ at 2.5 Å", "on_the_relaxed_bare_face": "each element's outermost atom lies at a depth of 0.0 Å for Si and 0.9 Å for C", "hse06_gap_eV": 2.22, "r2scan_rvv10_gap_without_spin_orbit_coupling_eV": 1.68, "spin_orbit_coupling_included": false, "bare_ionisation_energy_eV": 5.88, "bare_electron_affinity_eV": 3.66}, "film": {"formula": "NaRhO2", "space_group": "R-3m", "lattice_lengths_A": [3.111, 3.111, 15.156], "face": "(0001)", "cells_in_the_ending": 2, "outer_planes_before_relaxing": "Na, O₂ at 1.5 Å, Rh₂ at 2.5 Å", "on_the_relaxed_bare_face": "each element's outermost atom lies at a depth of 0.0 Å for Na, 1.3 Å for O and 2.3 Å for Rh", "note": "The lattice lengths are the unstrained crystal's, and the bare levels the strained film's.", "hse06_gap_eV": 3.25, "r2scan_rvv10_gap_without_spin_orbit_coupling_eV": 1.73, "spin_orbit_coupling_included": true, "bare_ionisation_energy_eV": 3.15, "bare_electron_affinity_eV": -0.09}, "fit": "4 cells of NaRhO₂(0001) on 4 of SiC(111)B, with [2-1-10] along [10-1], in 32.8 Å² and 136 atoms; the film is strained by −1.1% and −1.1% in the plane and +1.4% along its normal", "values": {"valence_offset_eV": -1.1, "conduction_offset_eV": -0.08, "work_of_separation_J_per_m2": 1.93, "shortest_distance_across_A": 1.71, "interface_dipole_eV": -3.83, "alignment": "between types I and II, as the two conduction edges are nearly level"}, "standard_errors": {"valence_offset_eV": 0.13, "conduction_offset_eV": 0.13, "interface_dipole_eV": 0.13}, "definitions": {"valence_offset_eV": "The film's valence edge less the substrate's.", "conduction_offset_eV": "The film's conduction edge less the substrate's.", "work_of_separation_J_per_m2": "The energy to part the interface into two relaxed slabs, with the film still strained.", "shortest_distance_across_A": "The shortest distance between an atom of the substrate and one of the film.", "interface_dipole_eV": "How far joining raises the film's levels against the substrate's, from where a common vacuum level puts them.", "standard_errors": "Rough allowances for tied endings, a field in a slab, charge in r²SCAN's bands or a semimetal's gap on the k-mesh. They aren't statistical, and leave out the method's own error."}, "search": ["the learned potential PET-MAD, with D3's dispersion, relaxed 32 placings of 2 pairs of endings, and has a work of separation of 2.10 J/m² for this one", "SiC(111)B is made neutral by a partly filled outer plane, and ends, before relaxing and in 4 cells of its face, in Si, C₄ at 1.9 Å, Si₄ at 2.5 Å", "NaRhO₂(0001) is made neutral by a partly filled outer plane, and ends, before relaxing and in 2 cells of its face, in Na, O₂ at 1.5 Å, Rh₂ at 2.5 Å"], "other_endings": ["in the same DFT with SiC ending in C₃, Si₄ at 0.6 Å, C₄ at 2.5 Å, which ranks 0.46 J/m² behind: valence offset −0.11 eV, conduction offset +0.92 eV, dipole −4.62 eV and work of separation 1.66 J/m², with a bare ionisation energy of 7.67 eV for SiC and Na–C nearest across (its joined cell's furthest atom, of Si, moved 0.23 Å; less sure, for a field in a slab, next to no gap in the joined cell and states deep in a bare slab's gap)"], "bonding": "shortest distance across 1.71 Å (O–Si, the film's atom first); contacts within 1.17 times their covalent radii and 0.7 Å of both atoms' shortest: O–Si 3.1 per nm² at 1.71 Å, Na–C 18.3 per nm² at 2.39–2.78 Å, Na–Si 12.2 per nm² at 2.79–3.04 Å", "structure": {"cell_A": [[6.152, 0.0, 0.0], [-3.076, 5.328, 0.0], [0.0, 0.0, 56.0]], "symbols": "Si Si Si C C C C Si Si Si Si C C C C Si Si Si Si C C C C Si Si Si Si C C C C Si Si Si Si C C C C Si Si Si Si C C C C Si Si Si Si C C C C Si Si Si Si C C C C Si Si Si Si C C C C Si Na O O Rh Rh O O Na Na O O Rh Rh O O Na Na O O Rh Rh O O Na Na O O Rh Rh O O Na Na O O Rh Rh O O Na Na O O Rh Rh O O Na Na O O Rh Rh O O Na Na O O Rh Rh O O Na", "substrate_atoms": 72, "positions_from_the_learned_potential_A": [[-1.5, 2.64, 6.83], [0.0, 0.04, 6.84], [1.5, 2.64, 6.83], [1.52, 0.9, 7.12], [0.0, 3.52, 7.12], [4.64, 0.9, 7.12], [3.08, 3.55, 7.08], [0.0, 3.56, 9.0], [1.55, 0.88, 9.0], [3.08, 3.55, 9.09], [4.61, 0.88, 9.0], [3.08, 1.77, 9.64], [1.54, 4.44, 9.64], [0.0, 1.78, 9.66], [-1.54, 4.44, 9.64], [1.54, 4.44, 11.53], [3.08, 1.78, 11.53], [-1.54, 4.44, 11.53], [0.0, 1.78, 11.53], [4.61, 2.66, 12.16], [6.15, 0.0, 12.16], [1.54, 2.66, 12.16], [3.08, 0.0, 12.16], [0.0, -0.0, 14.05], [-1.54, 2.66, 14.05], [3.08, -0.0, 14.05], [1.54, 2.66, 14.05], [-0.0, 3.55, 14.67], [1.54, 0.89, 14.67], [3.08, 3.55, 14.67], [4.61, 0.89, 14.67], [1.54, 0.89, 16.56], [0.0, 3.55, 16.56], [4.61, 0.89, 16.56], [3.08, 3.55, 16.56], [1.54, 4.44, 17.19], [3.08, 1.78, 17.19], [-1.54, 4.44, 17.19], [0.0, 1.78, 17.19], [3.08, 1.78, 19.07], [1.54, 4.44, 19.07], [-0.0, 1.78, 19.07], [-1.54, 4.44, 19.07], [0.0, -0.0, 19.7], [-1.54, 2.66, 19.7], [3.08, -0.0, 19.7], [1.54, 2.66, 19.7], [-1.54, 2.66, 21.58], [-3.08, 5.33, 21.58], [1.54, 2.66, 21.58], [-0.0, 5.33, 21.58], [1.54, 0.89, 22.21], [0.0, 3.55, 22.21], [4.61, 0.89, 22.21], [3.08, 3.55, 22.21], [0.01, 3.56, 24.1], [1.54, 0.89, 24.07], [3.07, 3.55, 24.1], [4.61, 0.88, 24.11], [3.07, 1.77, 24.69], [1.54, 4.43, 24.84], [0.01, 1.77, 24.66], [-1.54, 4.45, 24.66], [1.56, 4.43, 26.85], [3.12, 1.82, 26.56], [-1.54, 4.38, 26.53], [-0.06, 1.81, 26.53], [-1.53, 2.67, 27.12], [0.09, 0.06, 27.25], [1.52, 2.52, 27.32], [2.98, 0.06, 27.27], [1.49, 0.78, 28.37], [1.49, 4.88, 49.17], [2.98, 4.01, 47.81], [4.54, 1.34, 47.86], [2.99, 0.46, 46.82], [-0.08, 0.45, 46.77], [1.44, 4.9, 45.73], [3.01, 2.22, 45.74], [4.54, 1.35, 44.25], [3.0, 4.01, 44.25], [-0.08, 0.46, 42.75], [3.0, 0.46, 42.75], [3.0, 2.23, 41.7], [1.46, 4.9, 41.7], [4.54, 1.35, 40.65], [1.46, 1.35, 40.65], [3.0, 0.46, 39.14], [-0.08, 0.46, 39.14], [1.46, 4.9, 37.63], [3.0, 2.23, 37.63], [3.0, 4.01, 36.58], [4.53, 1.35, 36.58], [3.0, 0.46, 35.53], [-0.08, 0.46, 35.53], [2.99, 2.23, 34.05], [1.46, 4.88, 34.07], [4.55, 1.27, 32.53], [2.99, 4.04, 32.56], [-0.07, 0.46, 31.45], [2.99, 0.49, 31.45], [3.03, 2.28, 30.52], [1.45, 4.9, 30.45], [4.51, 1.32, 29.11], [-0.05, 2.22, 49.17], [1.45, 1.35, 47.81], [-0.07, 4.0, 47.86], [-1.63, 3.12, 46.82], [1.46, 3.12, 46.77], [-0.09, 2.24, 45.73], [-1.61, 4.89, 45.74], [-0.08, 4.01, 44.25], [1.46, 1.35, 44.25], [1.46, 3.12, 42.75], [-1.62, 3.12, 42.75], [-1.62, 4.9, 41.7], [-0.08, 2.23, 41.7], [-0.08, 4.01, 40.65], [3.0, 4.01, 40.65], [-1.62, 3.12, 39.14], [1.46, 3.12, 39.14], [-0.08, 2.23, 37.63], [-1.62, 4.9, 37.63], [1.46, 1.35, 36.58], [-0.08, 4.01, 36.58], [-1.62, 3.12, 35.53], [1.46, 3.12, 35.53], [-1.61, 4.91, 34.05], [-0.07, 2.24, 34.04], [-0.08, 4.04, 32.57], [1.45, 1.35, 32.54], [1.46, 3.14, 31.51], [-1.63, 3.14, 31.6], [1.51, 0.12, 29.9], [-0.12, 2.24, 30.53], [-0.02, 3.77, 29.09]], "relaxed_positions_A": [[-1.5, 2.64, 6.83], [0.0, 0.04, 6.84], [1.5, 2.64, 6.83], [1.52, 0.9, 7.12], [0.0, 3.52, 7.12], [4.64, 0.9, 7.12], [3.08, 3.55, 7.08], [0.0, 3.56, 9.0], [1.55, 0.88, 9.0], [3.08, 3.55, 9.09], [4.61, 0.88, 9.0], [3.08, 1.77, 9.64], [1.54, 4.44, 9.64], [0.0, 1.78, 9.66], [-1.54, 4.44, 9.64], [1.54, 4.44, 11.53], [3.08, 1.78, 11.53], [-1.54, 4.44, 11.53], [0.0, 1.78, 11.53], [4.61, 2.66, 12.16], [6.15, 0.0, 12.16], [1.54, 2.66, 12.16], [3.08, 0.0, 12.16], [0.0, 0.0, 14.05], [-1.54, 2.66, 14.05], [3.08, 0.0, 14.05], [1.54, 2.66, 14.05], [0.0, 3.55, 14.67], [1.54, 0.89, 14.67], [3.08, 3.55, 14.67], [4.61, 0.89, 14.67], [1.54, 0.89, 16.56], [0.0, 3.55, 16.56], [4.61, 0.89, 16.56], [3.08, 3.55, 16.56], [1.54, 4.44, 17.19], [3.08, 1.78, 17.19], [-1.54, 4.44, 17.19], [0.0, 1.78, 17.19], [3.08, 1.78, 19.07], [1.54, 4.44, 19.07], [0.0, 1.78, 19.07], [-1.54, 4.44, 19.07], [0.0, 0.0, 19.7], [-1.54, 2.66, 19.7], [3.08, 0.0, 19.7], [1.54, 2.66, 19.7], [-1.54, 2.66, 21.58], [-3.08, 5.33, 21.58], [1.54, 2.66, 21.58], [0.0, 5.33, 21.58], [1.54, 0.89, 22.21], [0.0, 3.55, 22.21], [4.61, 0.89, 22.21], [3.08, 3.55, 22.21], [0.01, 3.56, 24.1], [1.54, 0.89, 24.07], [3.07, 3.55, 24.11], [4.61, 0.88, 24.11], [3.07, 1.77, 24.69], [1.54, 4.43, 24.84], [0.01, 1.77, 24.67], [-1.54, 4.45, 24.68], [1.56, 4.42, 26.84], [3.12, 1.82, 26.57], [-1.55, 4.37, 26.53], [-0.05, 1.81, 26.54], [-1.53, 2.67, 27.14], [0.08, 0.06, 27.28], [1.52, 2.52, 27.33], [2.98, 0.06, 27.29], [1.49, 0.76, 28.38], [1.49, 4.89, 49.21], [2.99, 4.02, 47.85], [4.55, 1.35, 47.9], [3.0, 0.47, 46.86], [-0.07, 0.46, 46.82], [1.45, 4.91, 45.77], [3.02, 2.23, 45.78], [4.55, 1.36, 44.29], [3.01, 4.02, 44.29], [-0.07, 0.47, 42.79], [3.0, 0.47, 42.79], [3.0, 2.24, 41.74], [1.47, 4.91, 41.74], [4.54, 1.35, 40.69], [1.47, 1.35, 40.69], [3.01, 0.47, 39.18], [-0.07, 0.47, 39.18], [1.47, 4.91, 37.67], [3.0, 2.24, 37.67], [3.0, 4.02, 36.62], [4.54, 1.35, 36.62], [3.01, 0.47, 35.57], [-0.07, 0.47, 35.57], [3.0, 2.24, 34.07], [1.46, 4.89, 34.08], [4.56, 1.29, 32.55], [3.0, 4.05, 32.54], [-0.06, 0.48, 31.45], [3.0, 0.5, 31.45], [3.01, 2.28, 30.53], [1.46, 4.9, 30.48], [4.52, 1.29, 29.08], [-0.04, 2.23, 49.21], [1.45, 1.36, 47.85], [-0.06, 4.01, 47.9], [-1.62, 3.13, 46.86], [1.47, 3.13, 46.82], [-0.09, 2.25, 45.77], [-1.6, 4.9, 45.78], [-0.07, 4.02, 44.29], [1.47, 1.36, 44.29], [1.47, 3.13, 42.79], [-1.61, 3.13, 42.79], [-1.61, 4.91, 41.74], [-0.07, 2.24, 41.74], [-0.07, 4.02, 40.69], [3.01, 4.02, 40.69], [-1.61, 3.13, 39.18], [1.47, 3.13, 39.18], [-0.07, 2.24, 37.67], [-1.61, 4.91, 37.67], [1.47, 1.35, 36.62], [-0.07, 4.02, 36.62], [-1.61, 3.13, 35.57], [1.47, 3.13, 35.57], [-1.61, 4.92, 34.06], [-0.06, 2.25, 34.06], [-0.08, 4.05, 32.54], [1.46, 1.36, 32.52], [1.47, 3.15, 31.5], [-1.62, 3.13, 31.58], [1.5, 0.09, 29.95], [-0.09, 2.24, 30.54], [0.0, 3.74, 29.05]], "largest_force_eV_per_A": 0.035}, "notes_on_the_results": {"warnings": ["The slab of SiC carries a field, by which its levels are put 0.66 eV higher at the interface than in its middle. The values are less sure for that.", "Alone, the slab of SiC has states deep in its gap, as a face that isn't fully reconstructed does. Its bare levels, the dipole and the work may therefore be far from a real surface's, and so may the line-up where the crystals hardly bond.", "The slab of NaRhO₂ carries a field, by which its levels are put 0.59 eV lower at the interface than in its middle. The values are less sure for that.", "Alone, the slab of NaRhO₂ has states deep in its gap, as a face that isn't fully reconstructed does. Its bare levels, the dipole and the work may therefore be far from a real surface's, and so may the line-up where the crystals hardly bond.", "The joined cell has next to no gap in r²SCAN, so the offsets depend on how the states there are filled.", "The joined cell has rearranged, moving an atom of Si in SiC by 2.0 Å, and another search could end elsewhere.", "Alone, the slab of SiC has rearranged, moving an atom of Si by 2.0 Å, much as in the joined cell. Its bare levels are that slab's, and the work is measured against it."]}, "run_times": ["structure search with the learned potential PET-MAD and D3 (136 atoms): 491 s on 16 vCPUs (AMD EPYC).", "r²SCAN+rVV10 potentials and edges of a bulk crystal in our DFT code, 2 runs (2 to 4 atoms): 4 to 6 s each on 16 vCPUs (AMD EPYC, Intel Xeon).", "HSE06 band edges of a bulk crystal in our DFT code, 2 runs (2 to 4 atoms): 7 to 8 s each on 16 vCPUs (AMD EPYC, Intel Xeon).", "r²SCAN+rVV10 relaxation of a slab in our DFT code, 3 runs (64 to 136 atoms): 603 to 2,939 s each on 16 vCPUs (AMD EPYC, Intel Xeon).", "r²SCAN+rVV10 single point of a slab in our DFT code, 3 runs (64 to 136 atoms): 87 to 1,029 s each on 16 vCPUs (AMD EPYC, Intel Xeon).", "r²SCAN+rVV10 relaxation of a slab in our DFT code, 2 runs (72 atoms): 60 to 246 s each on 16 vCPUs (AMD EPYC, Intel Xeon).", "r²SCAN+rVV10 single point of a slab in our DFT code, 2 runs (72 atoms): 52 to 56 s each on 16 vCPUs (Intel Xeon)."]}